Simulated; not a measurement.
{"formula": "Ti5MnIr6", "space_group": "Immm", "property": "altermagnetism and spin splitting", "method": {"name": "r²SCAN", "program": "dft", "known_error": "Its classing of a given order agreed with a second analysis for all 137 antiferromagnets in our tests, so it is as sure as the calculated order and structure."}, "notes": ["In the calculated order, spins are parallel out to 4.17 Å, and opposed in all of the Mn–Mn pairs at 6.86 Å and in half at 7.38 Å. The real crystal's pattern can be another.", "The values leave out spin–orbit coupling.", "The remaining notes are on the crystal's structure and ground state.", "r²SCAN can give a metal moments that are too large, or that the real one lacks, and can choose the wrong order."], "structure": {"cell": {"a": 4.169, "b": 6.863, "c": 12.376}, "sites": [["Ti", "2a", 0, 0, 0], ["Ti", "4i", 0, 0, 0.3501], ["Ti", "4j", 0.5, 0, 0.1789], ["Mn", "2d", 0.5, 0, 0.5], ["Ir", "4h", 0, 0.2745, 0.5], ["Ir", "8l", 0, 0.2353, 0.1679]], "relaxed_in": "r²SCAN", "starting_structure": "a guess, made by putting other elements into another crystal's structure, and relaxing or resizing it with learned potentials"}, "values": {"is_altermagnet": false, "largest_spin_moment_within_a_sphere_μB": 3.82}, "ground_state": {"method": "r²SCAN", "program": "dft", "energy_above_hull_meV_per_atom": 4, "magnetic_order": "antiferromagnetic"}, "notes_on_the_results": {"notes": ["It isn't an altermagnet, since a translation takes one spin's atoms to the other's, which makes the two spins' bands the same at every k-point. None of the orders that were searched is one."]}}